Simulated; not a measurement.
{"formula": "Fr2LiTlF6", "space_group": "Fm-3m", "property": "Bader charges", "method": {"name": "r²SCAN, with Bader's analysis of the density", "program": "our DFT code", "known_error": "In our tests on over 100 crystals, our DFT code's and VASP's mean charges of an element differed by 0.01 e in the median, and by about 0.3 e at most, in perchlorates, where our DFT code's match a calculation with all the electrons."}, "notes": ["A Bader charge is not an oxidation state: in a salt it's usually smaller, and in an alloy it also counts how the atoms share the space.", "Our own script averages the atoms' charges, and gives any maximum of the density on a bond between two like atoms of a non-metal or metalloid to those atoms.", "The values leave out spin–orbit coupling.", "The remaining notes are on the crystal's structure and ground state.", "Nearly all the compounds of Fr from which the hull is built are copies of like elements' compounds, so a missing competing phase is likelier than usual.", "The gap of a halide in r²SCAN is typically 25 to 35% too narrow, by our tests.", "With spin–orbit coupling a gap in r²SCAN is usually too narrow, so it needn't be nearer the real one than the gap without."], "values": {"mean_charges_e": {"Fr": 0.94, "Li": 0.94, "Tl": 1.88, "F": -0.78}, "mean_basin_volumes_Å3": {"Fr": 33.5, "Li": 3.9, "Tl": 14.7, "F": 15.3}}, "structure": {"cell": {"a": 8.912}, "sites": [["Fr", "8c", 0.25, 0.25, 0.25], ["Li", "4a", 0, 0, 0], ["Tl", "4b", 0.5, 0.5, 0.5], ["F", "24e", 0.2531, 0, 0]], "relaxed_in": "r²SCAN", "starting_structure": "a guess, made by putting other elements into another crystal's structure, with its cell estimated from like compounds, by learned potentials and a fit to DFT's volumes"}, "ground_state": {"method": "r²SCAN", "program": "our DFT code", "energy_above_hull_meV_per_atom": 22, "magnetic_order": "none"}, "run_times": {"this_property": ["Our DFT code, r²SCAN single point with Bader charges (10 atoms, 6×6×6 k-mesh): 13 s on 4 vCPUs (Intel Xeon)."]}}